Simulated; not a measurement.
{"formula": "MnPd5Au2", "space_group": "Pbam", "property": "plasma frequency and Fermi velocity", "method": {"name": "r²SCAN", "program": "The DFT code and BoltzTraP2 26.3.1", "known_error": "In our tests on 28 metals, its plasma frequencies missed the measured ones by 13% in the median and were mostly too high, most of all in the magnets Fe and FeSn, at 1.7 and 2.6 times the measured."}, "notes": ["BoltzTraP2 interpolated the bands from 1712 irreducible k-points. The sums over the Fermi surface are at 300 K, without spin–orbit coupling. The plasma frequency is Drude's, unscreened. All electrons are taken to have one mean free path λ, which isn't calculated. Correlations that make electrons heavier are left out.", "These are the figures of the magnetic order that is given, and can change much with that order.", "The remaining notes are on the crystal's structure and ground state.", "r²SCAN can give a metal moments that are too large, or that the real one lacks, and can choose the wrong order."], "structure": {"cell": {"a": 5.584, "b": 11.154, "c": 3.987}, "sites": [["Mn", "2a", 0, 0, 0], ["Pd", "2c", 0, 0.5, 0], ["Pd", "4g", 0.006, 0.2471, 0], ["Pd", "4h", 0.2421, 0.8778, 0.5], ["Au", "4h", 0.2443, 0.6257, 0.5]], "relaxed_in": "r²SCAN", "starting_structure": "a guess, made by putting other elements into another crystal's structure, and relaxing or resizing it with learned potentials"}, "values": {"plasma_frequency_eV": 4.02, "rms_fermi_velocity_1e5_m_per_s": 4.24, "resistivity_times_mean_free_path_1e-16_ohm_m2": 15.1, "lowest_plasma_frequency_eV": 3.85, "highest_plasma_frequency_eV": 4.28, "resistivity_times_mean_free_path_along_best_axis_1e-16_ohm_m2": 14.0, "resistivity_times_mean_free_path_along_worst_axis_1e-16_ohm_m2": 17.2}, "ground_state": {"method": "r²SCAN", "program": "dft", "energy_above_hull_meV_per_atom": 0, "magnetic_order": "antiferromagnetic"}, "notes_on_the_results": {"notes": ["The plasma frequency is 4.28 eV along a, 3.92 along c and 3.85 along b, with a root mean square of 4.02. On their own k-mesh, these sums have 0.53 states per eV and atom at the Fermi level.", "The resistivity times λ is 14.0 × 10⁻¹⁶ Ω m² along c, 14.3 along a and 17.2 along b, with a harmonic mean of 15.1."]}, "run_times": {"this_property": ["r²SCAN single point with band energies, 17 runs (16 atoms, 378 k-points, spin-polarised): from 43 s (bands at 201 k-points) to 3.6 min (bands at 286 k-points) on 16 vCPUs, summing to 35 min.", "BoltzTraP2, band interpolation and Boltzmann transport, 4 runs (16 atoms): from 18 s (28 bands, 86 irreducible k-points) to 34 s (28 bands, 1,712 irreducible k-points) on 4 vCPUs (AMD EPYC), summing to 94 s.", "Together these used 9.5 vCPU-hours."]}}